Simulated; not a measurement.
{"formula": "LaCu3S3", "space_group": "P-31m", "property": "Bader charges", "method": {"name": "r²SCAN, with Bader's analysis of the density", "program": "our DFT code", "known_error": "In our tests on over 100 crystals, our DFT code's and VASP's mean charges of an element differed by 0.01 e in the median, and by about 0.3 e at most, in perchlorates, where our DFT code's match a calculation with all the electrons."}, "notes": ["A Bader charge is not an oxidation state: in a salt it's usually smaller, and in an alloy it also counts how the atoms share the space.", "Our own script averages the atoms' charges, and gives any maximum of the density on a bond between two like atoms of a non-metal or metalloid to those atoms.", "The remaining notes are on the crystal's structure and ground state.", "r²SCAN puts Cu's and Ag's filled d levels too high, so such a compound's gap is typically 0.6 to 1.1 eV too narrow, and can close."], "values": {"mean_charges_e": {"La": 1.77, "Cu": 0.48, "S": -1.07}, "mean_basin_volumes_Å3": {"La": 20.4, "Cu": 13.2, "S": 23.8}}, "structure": {"cell": {"a": 6.75, "c": 6.672}, "sites": [["La", "2c", "1/3", "2/3", 0], ["Cu", "6k", 0.34, 0, 0.3729], ["S", "6k", 0.3296, 0, 0.7318]], "relaxed_in": "r²SCAN", "starting_structure": "a guess, made by putting other elements into another crystal's structure, and relaxing or resizing it with learned potentials"}, "ground_state": {"method": "r²SCAN", "program": "our DFT code", "energy_above_hull_meV_per_atom": 38, "magnetic_order": "none"}, "run_times": {"this_property": ["Our DFT code, r²SCAN single point with Bader charges (14 atoms, 150 k-points): 23 s on 4 vCPUs (AMD EPYC)."]}}